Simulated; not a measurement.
{"series": "Light impurities in TaB₂, at B vacancies", "what_changes": "the guest", "about": "These values are gathered from the members' own records, and the series may have further members that aren't given here. A pair of members is compared in the methods that have both. The methods disagree on it if two put it in opposite orders, each by more than any stated margin, and it's otherwise too close to tell if one is within that margin. Signs are counted likewise. A percentage is null where the mean size is within the margin. Agreement between methods doesn't show that they're right.", "quantities": [{"quantity": "the static solution energy from the guest's element, with the removed atom going to its own pure element, in eV", "methods_and_checks": ["Calculated in VASP, in an ideal crystal, at r²SCAN's structures, which began from learned potentials' searches. The other methods are single points. We found no sound measurement for this sort of guest and host, so these values are unchecked."], "members": [{"member": "H", "note": "The guest's element is taken as H₂ gas. Its own record lists a doubt.", "r²SCAN": 0.47, "r²SCAN+rVV10": 0.47, "PBEsol": 0.48, "RPBE": 0.63}, {"member": "C", "note": "The guest's element is taken as diamond, which is not its standard state. Its own record lists a doubt.", "r²SCAN": 2.8, "r²SCAN+rVV10": 2.81, "PBEsol": 2.83, "RPBE": 2.68}, {"member": "N", "note": "The guest's element is taken as N₂ gas. Its own record lists a doubt.", "r²SCAN": 2.73, "r²SCAN+rVV10": 2.68, "PBEsol": 2.92, "RPBE": 3.07}, {"member": "O", "note": "The guest's element is taken as O₂ gas. Its own record lists a doubt.", "r²SCAN": 0.34, "r²SCAN+rVV10": 0.28, "PBEsol": 0.62, "RPBE": 0.79}, {"member": "F", "note": "The guest's element is taken as F₂ gas. Its own record lists a doubt.", "r²SCAN": 0.82, "r²SCAN+rVV10": 0.78, "PBEsol": 1.28, "RPBE": 1.38}, {"member": "Cl", "note": "The guest's element is taken as Cl₂ gas. Its own record lists a doubt.", "r²SCAN": 8.14, "r²SCAN+rVV10": 8.01, "PBEsol": 8.09, "RPBE": 8.21}], "agreement": {"margin": 0.03, "all methods": {"on_each_member's_sign": {"agree": 6, "disagree": 0}, "on_each_pair's_order": {"agree": 13, "disagree": 2}}, "r²SCAN+rVV10 against r²SCAN": {"on_each_member's_sign": {"agree": 6, "disagree": 0}, "on_each_pair's_order": {"agree": 15, "disagree": 0}, "mean_difference": -0.045, "mean_absolute_difference_as_percent_of_the_mean_size": 1.9, "mean_absolute_difference_in_changes_between_members_as_percent_of_their_mean_size": 1.9}, "PBEsol against r²SCAN": {"on_each_member's_sign": {"agree": 6, "disagree": 0}, "on_each_pair's_order": {"agree": 13, "disagree": 2}, "mean_difference": 0.153, "mean_absolute_difference_as_percent_of_the_mean_size": 6.7, "mean_absolute_difference_in_changes_between_members_as_percent_of_their_mean_size": 7.3}, "RPBE against r²SCAN": {"on_each_member's_sign": {"agree": 6, "disagree": 0}, "on_each_pair's_order": {"agree": 13, "disagree": 2}, "mean_difference": 0.243, "mean_absolute_difference_as_percent_of_the_mean_size": 11.1, "mean_absolute_difference_in_changes_between_members_as_percent_of_their_mean_size": 9.9}}}, {"quantity": "the static binding energy of an interstitial guest to the vacancy, positive where they attract, in eV", "methods_and_checks": ["Calculated in VASP, in an ideal crystal, at r²SCAN's structures, which began from learned potentials' searches. The other methods are single points. We found no sound measurement for this sort of guest and host, so these values are unchecked."], "members": [{"member": "H", "note": "Its own record lists a doubt.", "r²SCAN": 1.59, "r²SCAN+rVV10": 1.6, "PBEsol": 1.59, "RPBE": 1.52}, {"member": "C", "note": "Its own record lists a doubt.", "r²SCAN": 2.21, "r²SCAN+rVV10": 2.29, "PBEsol": 2.53, "RPBE": 2.1}, {"member": "N", "note": "Its own record lists a doubt.", "r²SCAN": 0.29, "r²SCAN+rVV10": 0.32, "PBEsol": 0.47, "RPBE": 0.3}, {"member": "O", "note": "Its own record lists a doubt.", "r²SCAN": 0.54, "r²SCAN+rVV10": 0.57, "PBEsol": 0.7, "RPBE": 0.57}, {"member": "F", "note": "Its own record lists a doubt.", "r²SCAN": 1.82, "r²SCAN+rVV10": 1.83, "PBEsol": 1.89, "RPBE": 1.78}, {"member": "Cl", "note": "Its own record lists a doubt.", "r²SCAN": 2.44, "r²SCAN+rVV10": 2.45, "PBEsol": 2.52, "RPBE": 2.32}], "agreement": {"margin": 0.03, "all methods": {"on_each_member's_sign": {"agree": 6, "disagree": 0}, "on_each_pair's_order": {"agree": 14, "disagree": 0, "too_close_to_tell": 1}}, "r²SCAN+rVV10 against r²SCAN": {"on_each_member's_sign": {"agree": 6, "disagree": 0}, "on_each_pair's_order": {"agree": 15, "disagree": 0}, "mean_difference": 0.0283, "mean_absolute_difference_as_percent_of_the_mean_size": 1.9, "mean_absolute_difference_in_changes_between_members_as_percent_of_their_mean_size": 2.7}, "PBEsol against r²SCAN": {"on_each_member's_sign": {"agree": 6, "disagree": 0}, "on_each_pair's_order": {"agree": 14, "disagree": 0, "too_close_to_tell": 1}, "mean_difference": 0.135, "mean_absolute_difference_as_percent_of_the_mean_size": 9.1, "mean_absolute_difference_in_changes_between_members_as_percent_of_their_mean_size": 12.6}, "RPBE against r²SCAN": {"on_each_member's_sign": {"agree": 6, "disagree": 0}, "on_each_pair's_order": {"agree": 15, "disagree": 0}, "mean_difference": -0.05, "mean_absolute_difference_as_percent_of_the_mean_size": 4.3, "mean_absolute_difference_in_changes_between_members_as_percent_of_their_mean_size": 7.1}}}]}